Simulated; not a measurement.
{"series": "Single impacts of Kr on fluorinated monoclinic HfO₂(-111), with 18.3 F per nm², along the normal, aimed at a point 0.1 Å from the highest Hf atom", "what_changes": "the impact's energy", "about": "These values are gathered from the members' own records, and the series may have further members that aren't given here. A pair of members is compared in the methods that have both. The methods disagree on it if two put it in opposite orders, each by more than any stated margin, and it's otherwise too close to tell if one is within that margin. Signs are counted likewise. A percentage is null where the mean size is within the margin. Agreement between methods doesn't show that they're right.", "quantities": [{"quantity": "the share of its energy that the projectile takes away, in %", "methods_and_checks": ["Each value is from one trajectory of a neutral atom into a slab at rest, by Born–Oppenheimer dynamics in VASP in the functional that is named. It hasn't been checked against measurements. The periodic cells are small, which can change what leaves and the damage. Such cells were tested against much larger ones with Ar, on a learned potential. Where either cell lost an atom off its top, both lost as many in about 70%. The counts of broken bonds differed by 28% of their mean. Bonds are judged by distance."], "members": [{"member": "25 eV", "note": "In r²SCAN: The Kr is reflected, and keeps 2.23 eV (8.9% of its energy). Nothing else leaves within 297 fs. Once relaxed, atoms of the slab that have moved by over 1 Å: 3 F (the deepest began 0.7 Å beneath the host's top), of which 1 took a like atom's place. The furthest move is 2.69 Å. Bonds between its remaining atoms that are broken: 5 Hf–F and 1 Hf–O. New ones: 4 Hf–F and 1 Hf–O (2.18 to 2.46 Å).", "r²SCAN": 8.9}, {"member": "50 eV", "note": "In r²SCAN: The Kr is reflected, and keeps 4.22 eV (8.4% of its energy). Knocked off the top: F. Once relaxed, atoms of the slab that have moved by over 1 Å: 1 O and 4 F (the deepest began 1.7 Å beneath the host's top), of which 1 took a like atom's place. The furthest move is 2.60 Å. Bonds between its remaining atoms that are broken: 4 Hf–F. New ones: 5 Hf–F and 1 Hf–O (2.10 to 2.83 Å).", "r²SCAN": 8.4}]}, {"quantity": "the projectile's greatest depth beneath the host's highest atom, in Å", "methods_and_checks": ["Each value is from one trajectory of a neutral atom into a slab at rest, by Born–Oppenheimer dynamics in VASP in the functional that is named. It hasn't been checked against measurements."], "members": [{"member": "25 eV", "r²SCAN": -1.64}, {"member": "50 eV", "r²SCAN": -1.44}]}, {"quantity": "the greatest kinetic energy of any of the slab's atoms, in eV", "methods_and_checks": ["Each value is from one trajectory of a neutral atom into a slab at rest, by Born–Oppenheimer dynamics in VASP in the functional that is named. It hasn't been checked against measurements."], "members": [{"member": "25 eV", "r²SCAN": 10.07}, {"member": "50 eV", "r²SCAN": 19.83}]}, {"quantity": "the potential energy at the step with the greatest force on the projectile, in eV", "methods_and_checks": ["Single points in VASP on structures from one r²SCAN trajectory for each member, counted from the slab at rest and the projectile far away. All the methods share those structures, and what an impact leaves is partly chance, so their agreement doesn't make a jump between members a trend. No such energy has been checked against a measurement."], "members": [{"member": "25 eV", "r²SCAN": 6.6, "r²SCAN+rVV10": 6.46, "PBEsol": 6.28, "RPBE": 7.07, "HSE06": 6.54}, {"member": "50 eV", "r²SCAN": 19.23, "r²SCAN+rVV10": 18.93, "PBEsol": 18.19, "RPBE": 20.25}], "agreement": {"margin": 0.2, "all methods": {"on_each_member's_sign": {"agree": 2, "disagree": 0}, "on_each_pair's_order": {"agree": 1, "disagree": 0}}, "r²SCAN+rVV10 against r²SCAN": {"on_each_member's_sign": {"agree": 2, "disagree": 0}, "on_each_pair's_order": {"agree": 1, "disagree": 0}, "mean_difference": -0.22, "mean_absolute_difference_as_percent_of_the_mean_size": 1.7, "mean_absolute_difference_in_changes_between_members_as_percent_of_their_mean_size": 1.3}, "PBEsol against r²SCAN": {"on_each_member's_sign": {"agree": 2, "disagree": 0}, "on_each_pair's_order": {"agree": 1, "disagree": 0}, "mean_difference": -0.68, "mean_absolute_difference_as_percent_of_the_mean_size": 5.3, "mean_absolute_difference_in_changes_between_members_as_percent_of_their_mean_size": 5.7}, "RPBE against r²SCAN": {"on_each_member's_sign": {"agree": 2, "disagree": 0}, "on_each_pair's_order": {"agree": 1, "disagree": 0}, "mean_difference": 0.745, "mean_absolute_difference_as_percent_of_the_mean_size": 5.8, "mean_absolute_difference_in_changes_between_members_as_percent_of_their_mean_size": 4.4}}}, {"quantity": "the lasting energy of the relaxed slab and of all that left it, in eV", "methods_and_checks": ["Single points in VASP on structures from one r²SCAN trajectory for each member, counted from the slab at rest and the projectile far away. All the methods share those structures, and what an impact leaves is partly chance, so their agreement doesn't make a jump between members a trend. No such energy has been checked against a measurement. The periodic cells are small, which can change what leaves and the damage. Such cells were tested against much larger ones with Ar, on a learned potential. Where either cell lost an atom off its top, both lost as many in about 70%. The counts of broken bonds differed by 28% of their mean. Bonds are judged by distance."], "members": [{"member": "25 eV", "r²SCAN": 1.25, "r²SCAN+rVV10": 1.25, "PBEsol": 1.21, "RPBE": 1.26}, {"member": "50 eV", "r²SCAN": 7.93, "r²SCAN+rVV10": 8.04, "PBEsol": 8.0, "RPBE": 7.36}], "agreement": {"margin": 0.3, "all methods": {"on_each_member's_sign": {"agree": 2, "disagree": 0}, "on_each_pair's_order": {"agree": 1, "disagree": 0}}, "r²SCAN+rVV10 against r²SCAN": {"on_each_member's_sign": {"agree": 2, "disagree": 0}, "on_each_pair's_order": {"agree": 1, "disagree": 0}, "mean_difference": 0.055, "mean_absolute_difference_as_percent_of_the_mean_size": 1.2, "mean_absolute_difference_in_changes_between_members_as_percent_of_their_mean_size": 1.6}, "PBEsol against r²SCAN": {"on_each_member's_sign": {"agree": 2, "disagree": 0}, "on_each_pair's_order": {"agree": 1, "disagree": 0}, "mean_difference": 0.015, "mean_absolute_difference_as_percent_of_the_mean_size": 1.2, "mean_absolute_difference_in_changes_between_members_as_percent_of_their_mean_size": 1.6}, "RPBE against r²SCAN": {"on_each_member's_sign": {"agree": 2, "disagree": 0}, "on_each_pair's_order": {"agree": 1, "disagree": 0}, "mean_difference": -0.28, "mean_absolute_difference_as_percent_of_the_mean_size": 6.3, "mean_absolute_difference_in_changes_between_members_as_percent_of_their_mean_size": 8.7}}}]}